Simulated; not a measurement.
{"formula": "Y10Si17", "space_group": "Imm2", "property": "electric field gradients and quadrupole couplings", "method": {"name": "r²SCAN", "program": "dft", "known_error": "In our tests on 74 crystals, 83 quadrupole couplings of various elements lay typically 10% from the measured ones, and within 25% four times in five, though small ones can be far off."}, "notes": ["The gradients are for atoms at rest. Vzz is the tensor's principal value of largest size. A site's number counts its element's sites in the structure's order."], "caution": "Some of these results are doubtful; see the notes after them.", "structure": {"cell": {"a": 8.273, "b": 19.312, "c": 6.715}, "sites": [["Y", "4c", 0.245, 0, 0], ["Y", "8e", 0.2477, 0.3996, 0.0055], ["Y", "8e", 0.2485, 0.3002, 0.5022], ["Si", "2a", 0, 0, 0.3221], ["Si", "2a", 0, 0, 0.6704], ["Si", "2b", 0, 0.5, 0.1358], ["Si", "4d", 0, 0.1038, 0.8459], ["Si", "4d", 0, 0.1175, 0.1971], ["Si", "4d", 0, 0.199, 0.6234], ["Si", "4d", 0, 0.2871, 0.1921], ["Si", "4d", 0, 0.3002, 0.8355], ["Si", "4d", 0, 0.3994, 0.3392], ["Si", "4d", 0, 0.4145, 0.6896]], "relaxed_in": "r²SCAN", "starting_structure": "a guess, made by putting other elements into another crystal's structure, and relaxing or resizing it with learned potentials"}, "values": {"sites": {"Y1": {"Vzz_1e21_V_per_m2": -2.13, "asymmetry": 0.91}, "Y2": {"Vzz_1e21_V_per_m2": 2.72, "asymmetry": 0.72}, "Y3": {"Vzz_1e21_V_per_m2": 3.23, "asymmetry": 0.76}, "Si1": {"Vzz_1e21_V_per_m2": -3.5, "asymmetry": 0.01, "Vzz_axis": "along a"}, "Si2": {"Vzz_1e21_V_per_m2": -1.83, "asymmetry": 0.02, "Vzz_axis": "along a"}, "Si3": {"Vzz_1e21_V_per_m2": -2.85, "asymmetry": 0.01, "Vzz_axis": "along a"}, "Si4": {"Vzz_1e21_V_per_m2": -1.62, "asymmetry": 0.94, "Vzz_axis": "along a"}, "Si5": {"Vzz_1e21_V_per_m2": -4.44, "asymmetry": 0.58, "Vzz_axis": "along a"}, "Si6": {"Vzz_1e21_V_per_m2": -4.1, "asymmetry": 0.33, "Vzz_axis": "along a"}, "Si7": {"Vzz_1e21_V_per_m2": -3.95, "asymmetry": 0.2, "Vzz_axis": "along a"}, "Si8": {"Vzz_1e21_V_per_m2": -3.53, "asymmetry": 0.02, "Vzz_axis": "along a"}, "Si9": {"Vzz_1e21_V_per_m2": -1.59, "asymmetry": 0.16, "Vzz_axis": "along a"}, "Si10": {"Vzz_1e21_V_per_m2": -3.86, "asymmetry": 0.27, "Vzz_axis": "along a"}}}, "ground_state": {"method": "r²SCAN", "program": "dft", "energy_above_hull_meV_per_atom": 2, "magnetic_order": "none"}, "notes_on_the_results": {"notes": ["By Löwdin's projections, Si5's p orbital along the axis of Vzz holds 1.15 electrons, and the two across it 0.87 each on average; Si6's p orbital along the axis of Vzz holds 1.15 electrons, and the two across it 0.89 each on average; Si7's p orbital along the axis of Vzz holds 1.15 electrons, and the two across it 0.89 each on average. These counts move charge from anions to cations, so they compare only between sites with like neighbours, and to about 0.03 electron. In our tests such counts followed large changes of a gradient, but not always those of about 10%.", "At Y1, Y2 and Y3, a coarser mesh of k-points may change the gradient by up to a quarter, or by 0.04 × 10²¹ V/m² where it is small.", "Where the asymmetry is near 1, Vzz's sign and axis say little."]}, "run_times": {"this_property": ["r²SCAN single point with electric field gradients, 2 runs (27 atoms): 13 s (120 k-points) and 20 s (200 k-points) on 16 vCPUs (AMD EPYC).", "r²SCAN single point (27 atoms, 200 k-points): 27 s on 16 vCPUs (AMD EPYC).", "Together these used 16 vCPU-minutes."]}}